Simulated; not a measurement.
{"title": "Ordered monolayers of R–COOH (R = dodecyl) on bare monoclinic ZrO₂(001)", "method": "Plane-wave PAW DFT in VASP 6.6.1, at 0 K with no vibrations. rev-vdW-DF2 relaxed the structures, and r²SCAN+rVV10, optB88-vdW and BEEF-vdW are single points on those. The three vdW-DFs use VASP's recommended PAW datasets at 500 eV, and r²SCAN+rVV10 harder ones at 600 eV. The single points have real-space projectors, a dipole correction and on a metal a finer mesh of k-points than the relaxations. Smearing is Gaussian, of 0.15 eV on a metal and otherwise 0.03, and energies are extrapolated to none. At each density, rigid molecules with extended chains were packed from random starts, the learned potential PET-MAD-S with D3 relaxed and varied the best of those, and DFT relaxed the lowest few. The free molecule is the lowest of up to four conformers, with its chain extended. A second search on the potential began from the lowest arrangements of the heads and their protons that it had found with ethyl tails.", "known_errors": "This kind of calculation missed our marks against measured monolayers, each of which was compared at its measured density, or else at the one with the lowest energy per molecule. For 33 layers the change of work function was off by 0.5 to 0.6 eV (69 to 87%, by the functional), mostly too negative, which is about as poor as guessing one value. Only 8 of those were measured from a clean face, and there rev-vdW-DF2 was off by 0.4 eV (56%). The tilts of 22 were off by 23° (109%), mostly too large. The thicknesses of 13 were off by 18%, and the densities of 18 by 19%, both mostly too small. The energies are unchecked. A second, harder search of 55 random layers found a packing over 0.1 eV lower for 3 of them, by up to 0.3 eV (16%). It moved their changes of work function, which depend strongly on the packing, by about 0.14 eV (12%) on average, and by up to 1.6 eV. Finer k-points moved 16 layers' energies by at most 0.02 eV (0.3% on average). The layer is a perfect crystal with at most three molecules in its cell, on a flat face. So small a cell can space the heads unevenly, which overstates a layer's crowding. A real layer has disordered chains, domains and pinholes, and may rebuild the face, as thiolates do on Cu, Ag and Au by binding adatoms. The search started from the stated form of the head, with acidic protons free to move, so another form may be lower. No barrier to forming the layer, or to its falling apart, was calculated. The energies leave out the entropy that a gas loses on binding, and any solvent, so they don't by themselves say which density forms. ", "face": {"name": "bare monoclinic ZrO₂(001)", "made": "The slab was cut from the bulk crystal, with 4 trilayers, of which the lowest is held. Its back is bare and relaxed. It keeps the lattice constants of r²SCAN+rVV10, and was relaxed again in each layer's own cell.", "reference": "In some cells the clean face takes another form, which in rev-vdW-DF2 lowers its energy by 0.14 eV per nm², and changes its work function by +0.34 eV. The energies and changes of work function all count from that form, whose gain per area and vacuum level are from runs in one such cell."}, "molecule": {"formula": "C₁₃H₂₆O₂", "smiles": "OC(=O)CCCCCCCCCCCC", "R": "dodecyl"}, "equation": "R–COOH → RCOO* + H*", "notation": "* marks what is on the face, and a negative energy is downhill from the clean face and the gas. The H* is on one of the face's anions. A tilt is from the face's normal, and the thickness runs from the clean face's highest atom to each molecule's highest, both other than H, and is averaged over the cell's molecules. The change of work function is that of the vacuum level over the face, against that under the slab. It leaves out band bending.", "layers": [{"molecules_per_nm²": 3.73, "area_per_molecule_Å²": 26.8, "molecules_in_the_cell": 1, "k_points": "3×3", "energy_of_the_equation_per_molecule_eV": {"rev-vdW-DF2": -3.11, "r²SCAN+rVV10": -3.37, "optB88-vdW": -3.67, "BEEF-vdW": -2.33}, "energy_per_area_in_rev-vdW-DF2_eV_per_nm²": -11.6, "change_of_work_function_eV": {"rev-vdW-DF2": -1.82, "r²SCAN+rVV10": -1.88, "optB88-vdW": -1.83, "BEEF-vdW": -1.77}, "tilt_of_each_tail_degrees": [50], "thickness_Å": 11.3, "gauche_bonds_within_the_cell's_tails": 0, "each_molecule's_bonds_to_the_face_Å": ["O–Zr 2.28, O–Zr 2.33, O–Zr 2.49"], "packings_relaxed_with_the_potential": 236, "DFT's_other_packings_above_it_eV_per_molecule": [0.04, 0.07], "notes_on_the_results": {"doubts": ["One of the face's O has moved by 0.8 Å under the layer, and the values include that change of the face."]}}, {"molecules_per_nm²": 2.48, "area_per_molecule_Å²": 40.2, "molecules_in_the_cell": 2, "k_points": "2×3", "energy_of_the_equation_per_molecule_eV": {"rev-vdW-DF2": -3.12, "r²SCAN+rVV10": -3.4, "optB88-vdW": -3.66, "BEEF-vdW": -2.46}, "energy_per_area_in_rev-vdW-DF2_eV_per_nm²": -7.8, "change_of_work_function_eV": {"rev-vdW-DF2": -1.57, "r²SCAN+rVV10": -1.6, "optB88-vdW": -1.57, "BEEF-vdW": -1.51}, "tilt_of_each_tail_degrees": [63, 63], "thickness_Å": 8.4, "gauche_bonds_within_the_cell's_tails": 0, "each_molecule's_bonds_to_the_face_Å": ["O–Zr 2.31, O–Zr 2.31, O–Zr 2.40", "O–Zr 2.28, O–Zr 2.30, O–Zr 2.42"], "packings_relaxed_with_the_potential": 439, "DFT's_other_packings_above_it_eV_per_molecule": [0.02, 0.03, 0.21], "notes_on_the_results": {"doubts": ["One of the face's O has moved by 2.5 Å under the layer, and the values include that change of the face."]}}], "between_the_densities": {"molecules_per_nm²_with_the_lowest_energy_per_molecule": {"rev-vdW-DF2": 2.48, "r²SCAN+rVV10": 2.48, "optB88-vdW": 3.73, "BEEF-vdW": 2.48}, "one_density_is_within_0.05_eV_of_the_lowest_in_every_method": true, "energy_of_each_added_molecule_eV": {"from 2.48 to 3.73 per nm²": {"rev-vdW-DF2": -3.1, "r²SCAN+rVV10": -3.3, "optB88-vdW": -3.7, "BEEF-vdW": -2.1}}, "note": "An added molecule's energy is a small difference between two layers, which magnifies their errors several times."}, "structure_of_one_layer": {"molecules_per_nm²": 3.73, "cell_Å": [[5.128, 0.0, 0.0], [0.0, 5.232, 0.0], [0.0, 0.0, 48.0]], "atoms_Å": ["O 4.07 3.73 1.00 held", "O 1.31 1.07 1.24 held", "Zr 2.83 5.00 1.90 held", "Zr 0.12 2.43 2.08 held", "O 1.55 3.73 2.69 held", "O 3.70 1.30 2.99 held", "O 3.97 3.98 3.60", "O 0.93 1.58 4.00", "Zr 2.52 2.82 4.50", "Zr 4.82 0.21 4.84", "O 1.27 4.19 5.34", "O 3.25 1.30 5.78", "O 3.65 3.88 6.21", "O 0.49 0.98 6.71", "Zr 2.12 4.99 7.18", "Zr 4.38 2.38 7.52", "O 0.89 3.57 7.99", "O 2.85 1.30 8.46", "O 3.25 3.97 8.88", "O 0.07 1.56 9.38", "Zr 1.69 2.76 9.85", "Zr 4.03 0.16 10.20", "O 0.54 4.23 10.66", "O 2.21 0.96 11.00", "O 4.48 1.61 11.98", "C 4.06 2.77 12.21", "O 3.20 3.40 11.44", "C 4.53 3.51 13.43", "C 5.84 2.98 14.03", "C 5.64 1.89 15.08", "C 6.96 1.31 15.59", "C 6.78 0.33 16.75", "C 8.10 -0.26 17.26", "C 7.91 -1.25 18.41", "C 9.22 -1.83 18.94", "C 9.02 -2.81 20.10", "C 10.33 -3.39 20.64", "C 10.13 -4.38 21.79", "C 11.44 -4.95 22.32", "H 4.62 4.58 13.16", "H 3.71 3.46 14.17", "H 6.47 2.59 13.21", "H 6.39 3.82 14.48", "H 5.02 1.07 14.66", "H 5.06 2.30 15.93", "H 7.62 2.14 15.92", "H 7.49 0.81 14.75", "H 6.27 0.84 17.59", "H 6.10 -0.49 16.45", "H 8.77 0.56 17.57", "H 8.62 -0.77 16.42", "H 7.24 -2.07 18.09", "H 7.38 -0.74 19.24", "H 9.76 -2.34 18.12", "H 9.89 -1.01 19.27", "H 8.36 -3.64 19.77", "H 8.48 -2.31 20.92", "H 10.88 -3.89 19.82", "H 10.98 -2.57 20.98", "H 9.57 -3.88 22.60", "H 9.48 -5.21 21.44", "H 11.27 -5.66 23.14", "H 12.09 -4.14 22.70", "H 12.00 -5.47 21.53", "H 1.51 0.22 10.99"]}, "run_times": ["rev-vdW-DF2 relaxation of a molecule in VASP, with the learned potential PET-MAD-S choosing the steps, 2 runs (41 atoms): 335 to 336 s each on 32 vCPUs (AMD EPYC).", "single points of a molecule in VASP, in rev-vdW-DF2, optB88-vdW, BEEF-vdW (41 atoms): 373 s on 32 vCPUs (AMD EPYC).", "single points of a molecule in VASP, in r²SCAN+rVV10 (41 atoms): 443 s on 32 vCPUs (AMD EPYC).", "search over packings with the learned potential PET-MAD-S and D3, 6 runs (35 to 65 atoms): 133 to 380 s each on 16 vCPUs (AMD EPYC, Intel Xeon).", "rev-vdW-DF2 relaxation in VASP, with the learned potential PET-MAD-S choosing the steps, 9 runs (65 to 154 atoms): 303 to 3,451 s each on 32 vCPUs (AMD EPYC, Intel Xeon).", "rev-vdW-DF2 relaxation in VASP, with the learned potential PET-MAD-S choosing the steps, 2 runs (24 atoms): 401 to 567 s each on 16 vCPUs (AMD EPYC, Intel Xeon).", "single points in VASP, in rev-vdW-DF2, optB88-vdW, BEEF-vdW, 3 runs (65 to 154 atoms): 391 to 1,698 s each on 32 vCPUs (AMD EPYC, Intel Xeon).", "single points in VASP, in r²SCAN+rVV10, 4 runs (24 to 154 atoms): 291 to 2,107 s each on 32 vCPUs (AMD EPYC, Intel Xeon).", "single points in VASP, in rev-vdW-DF2, with spin, 2 runs (65 to 154 atoms): 293 to 2,181 s each on 32 vCPUs (AMD EPYC).", "single points in VASP, in rev-vdW-DF2, optB88-vdW, BEEF-vdW (24 atoms): 414 s on 16 vCPUs (AMD EPYC).", "search over packings with the learned potential PET-MAD-S and D3, 7 runs (94 to 154 atoms): 687 to 1,713 s each on 32 vCPUs (AMD EPYC, Intel Xeon)."]}